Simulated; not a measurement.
{"series": "Adsorption of W(NtBu)2(NMe2)2 on the hydroxylated (100) faces of Si and Ge", "what_changes": "the share of Ge", "about": "These values are gathered from the members' own records, and the series may have further members that aren't given here. A pair of members is compared in the methods that have both. The methods disagree on it if two put it in opposite orders, each by more than any stated margin, and it's otherwise too close to tell if one is within that margin. Signs are counted likewise. A percentage is null where the mean size is within the margin. Agreement between methods doesn't show that they're right.", "quantities": [{"quantity": "adsorption energy, in eV", "methods_and_checks": ["Plane-wave PAW DFT, with one adsorbate in a periodic slab's cell. A learned potential proposed the poses, r²SCAN+rVV10 relaxed the best, and the other functionals took its lowest structure, which they relaxed again on metals and left as it was elsewhere, so another form may be lower in them. Each value is for the lowest structure found in which the adsorbate stays whole, counted from the clean slab and the free adsorbate, and is negative for binding. A member that reacted in every start, or in effect in its lowest structure, is missing. Reactions weren't searched for and no barrier was calculated, so a member with no remark on a lower product may be only metastable too. Members can also differ in their cell, as each one's coverage shows, and unlike surfaces in their slab's thickness and in how fully they're ended."], "members": [{"member": "Si(100)-(2×1), with one OH and one H on each dimer, and every OH on the same side of the row", "note": "0.4 per nm²; hydrogen-bonded; counted from a metastable form of the clean slab; its class is unchecked against measurements", "r²SCAN+rVV10": -0.94, "rev-vdW-DF2": -0.84, "RPBE-D3": -0.89, "HSE06-D3": -0.98, "ωB97M-V": -0.96}, {"member": "Si₀.₅Ge₀.₅(100), with OH on each dimer's Si and H on its Ge, on alternate sides of the row", "note": "0.4 per nm²; hydrogen-bonded; its class is unchecked against measurements", "r²SCAN+rVV10": -0.97, "rev-vdW-DF2": -0.85, "RPBE-D3": -0.89, "HSE06-D3": -1.05, "ωB97M-V": -1.04}, {"member": "Ge(100)-(2×1), with one OH and one H on each dimer, and every OH on the same side of the row", "note": "0.4 per nm²; hydrogen-bonded; its class is unchecked against measurements", "r²SCAN+rVV10": -0.94, "rev-vdW-DF2": -0.81, "RPBE-D3": -0.86, "HSE06-D3": -0.98, "ωB97M-V": -0.94}], "agreement": {"margin": 0.05, "all methods": {"on_each_member's_sign": {"agree": 3, "disagree": 0}, "on_each_pair's_order": {"agree": 0, "disagree": 0, "too_close_to_tell": 3}}, "rev-vdW-DF2 against r²SCAN+rVV10": {"on_each_member's_sign": {"agree": 3, "disagree": 0}, "on_each_pair's_order": {"agree": 0, "disagree": 0, "too_close_to_tell": 3}, "mean_difference": 0.117, "mean_absolute_difference_as_percent_of_the_mean_size": 12.3, "mean_absolute_difference_in_changes_between_members_as_percent_of_their_mean_size": null}, "RPBE-D3 against r²SCAN+rVV10": {"on_each_member's_sign": {"agree": 3, "disagree": 0}, "on_each_pair's_order": {"agree": 0, "disagree": 0, "too_close_to_tell": 3}, "mean_difference": 0.07, "mean_absolute_difference_as_percent_of_the_mean_size": 7.4, "mean_absolute_difference_in_changes_between_members_as_percent_of_their_mean_size": null}, "HSE06-D3 against r²SCAN+rVV10": {"on_each_member's_sign": {"agree": 3, "disagree": 0}, "on_each_pair's_order": {"agree": 0, "disagree": 0, "too_close_to_tell": 3}, "mean_difference": -0.0533, "mean_absolute_difference_as_percent_of_the_mean_size": 5.6, "mean_absolute_difference_in_changes_between_members_as_percent_of_their_mean_size": null}, "ωB97M-V against r²SCAN+rVV10": {"on_each_member's_sign": {"agree": 3, "disagree": 0}, "on_each_pair's_order": {"agree": 0, "disagree": 0, "too_close_to_tell": 3}, "mean_difference": -0.03, "mean_absolute_difference_as_percent_of_the_mean_size": 3.2, "mean_absolute_difference_in_changes_between_members_as_percent_of_their_mean_size": null}}}]}